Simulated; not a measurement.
{"step": "Al(CH3CH(CH2)CH3)* → Al* + CH3CH(CH2)CH3*", "abbreviations": {"CH3CH(CH2)CH3": "isobutyl, C4H9"}, "face": "RuAl(110)", "method": "r²SCAN+rVV10 single points in two plane-wave PAW programs, our DFT code and VASP 6.6.1 (at 600 eV, mostly on its GW or hard potentials, with real-space projectors and from a rough start in RPBE), on a saddle and the minima on its two sides, as rev-vdW-DF2 made them from a learned potential's path. They share the slab of 64 atoms, the k-mesh and the smearing. Both values are without spin, so that they can be compared. rev-vdW-DF2 found no moment at the saddle, though r²SCAN may have a lower, magnetic state. The minima needn't be the lowest states of the reactants and products, and a star marks what is adsorbed. This tests the programs, and says nothing of the functional's own error.", "bonded": {"before": "Al to 2 Al and 2 Ru; H to 1 Ru", "top": "Al to 2 Al and 2 Ru; C to 1 Ru", "after": "Al to 2 Al and 2 Ru; C to 2 Ru; H to 1 Ru"}, "top_above_the_minimum_before_it_eV": {"our DFT code": 0.571, "VASP": 0.572, "difference": "0.001 eV, 0.2% of their mean size"}, "top_above_the_minimum_after_it_eV": {"our DFT code": 0.373, "VASP": 0.373, "difference": "0.000 eV, 0.0% of their mean size"}, "run_times": ["r²SCAN+rVV10 single point on a slab in our DFT code, with a search for lower electronic states, 3 runs (78 atoms): 84 to 203 s each on 16 vCPUs (AMD EPYC, Intel Xeon)."]}